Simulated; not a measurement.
{"series": "Thermal ALD from MoO2(acac)2 and Si2H6", "what_changes": "the film or its face", "about": "These values are gathered from the members' own records, and the series may have further members that aren't given here. A pair of members is compared in the methods that have both. The methods disagree on it if two put it in opposite orders, each by more than any stated margin, and it's otherwise too close to tell if one is within that margin. Signs are counted likewise. A percentage is null where the mean size is within the margin. Agreement between methods doesn't show that they're right.", "quantities": [{"quantity": "the lowest temperature at which one dose of the precursor by itself leaves a C atom a nm² in broken ligands, in K", "methods_and_checks": ["Our own mean-field simulations of thermal ALD on one face of the film, every 25 °C from 50 to 650 °C, with rate constants from plane-wave DFT: rev-vdW-DF2's structures and vibrations, and each functional's single points. Doses are 10 Pa of the precursor for 2 s and 100 Pa of each co-reactant for 10 s. optB88-vdW is close kin to rev-vdW-DF2, and RPBE has no dispersion, which can give a molecule a false barrier to landing. The model has only the film's own surface and buries free carbon only where a quantity says so, so it can miss the decomposition that ends a real window. It assumes that by-products never return, so that an uphill cycle can run, that a dose of Si or B limits itself, and that just one layer of a compound film can react in a cycle, and mixes freely. It also assumes that H and a co-reactant's own species don't crowd the precursor's, though in DFT's layers they do. Many windows rest on that, so a note gives rev-vdW-DF2's value with shared crowding where it differs. Each cycle has its own list of steps, whose choice can change a carbon-bearing precursor's growth hundreds of times, and decide whether there is any. A full layer can jam, since a step's products need their whole size in it, which can give a false lack of growth. Growth can be very sensitive to those sizes: making one residue 7% smaller cut one cycle's a hundredfold, and giving fragments that differ only in H their own sizes, in place of one, moved some onsets by over 200 K, in several functionals alike. Growth counts as the film's where it's near its composition, the precursor doesn't go on depositing with its residues, and no one foreign solid stays favoured, with over one atom a nm² of its foreign elements on the face, through all the doses (in unlimited growth, the precursor's) of the last cycle, or of most of the last ones where they swing. One usually is after some dose, so a real film may be impure. Growth doesn't count as self-limited where a longer dose of the precursor, or of a co-reactant with Al or Zn, was found to raise the deposit steeply, to several layers. All four functionals put every checked deposition from a halide, a carbonyl or RuO4 too far uphill, by about half of its enthalpy's mean size, so a lack of growth, or etching, may be false even where they agree. This model missed our pass mark against published processes (70% of each outcome right, and temperatures within 50 K, better than guessing their median and 75% in order). So did an earlier version, whose cases guided its changes. It ran at its own doses, on flat faces, and is fitted to no case, but wasn't built blind to any. Growth counted, self-limited or not, at any temperature that the paper tried, unless one foreign solid stayed favoured. The figures are rev-vdW-DF2's. Its new cases are too few for a pass. Of 6 processes that grew the metal, it grew it in 3, but all of those are just old cases with one more dose. In 6 that grew an oxide or a nitride, it grew no metal, but nothing else either. For 7 precursors, its temperatures of decomposition were a mean 219 K from the published ones (42% of the absolute temperature; +162 K with its sign), or 120 K (23%; +40 K) if their carbon can become graphite, against 85 K for guessing their median. Many of the published ones are only upper bounds, and one is disputed. On the old cases, which are no test of the changes, it grew the metal in 19 of the 24 that did (RPBE in 4, and rev-vdW-DF2 in 2 if every adsorbate crowds every other), and wrongly in 3 of the 11 that didn't. It was off by 78 K (16%; +58 K) in 18 lowest reported temperatures of growth, against 47 K for guessing, and by 267 K (50%; +255 K) in 8 of decomposition, or 126 K (24%; +37 K) with graphite, against 86 K. Temperatures outside 50 to 650 °C count as those ends, and without graphite 9 of the 15 precursors didn't decompose below 650 °C. Most of the processes that grew the metal burn the ligands of Ru, Rh or Ir, and none confirms the model's growth from a chloride, or of a silicide or an aluminide. The model also missed our pass mark on published processes for Co, Cu, Ni, Pt, W and four nitrides, with no silicide or aluminide among them. They were listed beforehand, but the model was then changed after runs on closely related cycles, and a few weren't calculated. In rev-vdW-DF2 it grew the metal in 13 of 15 that did (7 if every adsorbate crowds every other, and 4 in RPBE), though two of those were only a Cu precursor's own decomposition. The count stayed at 13 until more of nitrogen's steps were added, which made it 14, but that came after these results had been seen, so the gain is no test. It grew the metal in just 2 of 12 more that had been set aside as poorer tests. It grew a conducting nitride in 2 of 10 that did, and only from 450 °C. Of 28 that gave an oxide, another nitride or nothing, it wrongly grew the conductor in 11 (4 with that crowding), and nothing in 14. With O₂ or O₃ as the only co-reactant, all 12 processes of Co, Cu, Ni and W really gave oxides, but it gave the metal in 7. It was off by a mean 122 K (23% of the absolute temperature; +89 K with its sign) in 11 lowest reported temperatures of growth, most of all on the nitrides, against 79 K for guessing their median. In 11 temperatures of decomposition, many only bounds and none on Cu or Ni, it was off by 264 K (51%; +264 K), or 135 K (26%; +84 K) with graphite, against 66 K. Those figures count as 650 °C the 2 that didn't grow below that, and the 7 that didn't decompose (1 with graphite)."], "members": [{"member": "Mo(110)", "note": "Perhaps lower in rev-vdW-DF2, r²SCAN+rVV10, optB88-vdW and RPBE. The precursor's carbon has no sink in the model's main runs, so any that stays shuts the face, and limits the growth by assumption. A lack of deposition by the precursor alone, or a window's upper end, is therefore no sign that it's stable. In the other limit, if its carbon can also become graphite with no barrier, which may be too easy, the precursor alone first goes on depositing at 625 °C in rev-vdW-DF2. Only bare C atoms and chains become graphite, so any other fragments can jam the face, and delay that by over 100 K.", "rev-vdW-DF2": 323.0, "r²SCAN+rVV10": 323.0, "optB88-vdW": 323.0, "RPBE": 323.0}, {"member": "Mo(111)", "note": "Perhaps lower in rev-vdW-DF2, r²SCAN+rVV10, optB88-vdW and RPBE. As the precursor lands, a ligand already lets go of much of its hold on the metal, so its binding includes that, and its first barriers aren't those of the whole molecule. Whether a search finds such a form is partly chance, and can make similar precursors' binding differ by over 2 eV. The precursor's carbon has no sink in the model's main runs, so any that stays shuts the face, and limits the growth by assumption. A lack of deposition by the precursor alone, or a window's upper end, is therefore no sign that it's stable. In the other limit, if its carbon can also become graphite with no barrier, which may be too easy, the precursor alone first goes on depositing at 475 °C in rev-vdW-DF2. Only bare C atoms and chains become graphite, so any other fragments can jam the face, and delay that by over 100 K.", "rev-vdW-DF2": 323.0, "r²SCAN+rVV10": 323.0, "optB88-vdW": 323.0, "RPBE": 323.0}, {"member": "Mo(321)", "note": "Perhaps lower in rev-vdW-DF2, r²SCAN+rVV10, optB88-vdW and RPBE. In the model all sites are alike, and each fragment and top has the best place that was found, so on this face every site can act as the step's edge, and the terraces have no paths of their own. As the precursor lands, a ligand already lets go of much of its hold on the metal, so its binding includes that, and its first barriers aren't those of the whole molecule. Whether a search finds such a form is partly chance, and can make similar precursors' binding differ by over 2 eV. The precursor's carbon has no sink in the model's main runs, so any that stays shuts the face, and limits the growth by assumption. A lack of deposition by the precursor alone, or a window's upper end, is therefore no sign that it's stable. In the other limit, if its carbon can also become graphite with no barrier, which may be too easy, the precursor alone first goes on depositing at 500 °C in rev-vdW-DF2. Only bare C atoms and chains become graphite, so any other fragments can jam the face, and delay that by over 100 K. Near or below the simulated amounts of C*, DFT's layers rebuild the face or react, so their saturation is unsure, and a real face may go on reacting.", "rev-vdW-DF2": 323.0, "r²SCAN+rVV10": 323.0, "optB88-vdW": 323.0, "RPBE": 323.0}], "agreement": {"margin": 25.0, "all methods but RPBE": {"on_each_member's_sign": {"agree": 3, "disagree": 0}, "on_each_pair's_order": {"agree": 0, "disagree": 0, "too_close_to_tell": 3}}, "all methods": {"on_each_member's_sign": {"agree": 3, "disagree": 0}, "on_each_pair's_order": {"agree": 0, "disagree": 0, "too_close_to_tell": 3}}, "r²SCAN+rVV10 against rev-vdW-DF2": {"on_each_member's_sign": {"agree": 3, "disagree": 0}, "on_each_pair's_order": {"agree": 0, "disagree": 0, "too_close_to_tell": 3}, "mean_difference": 0.0, "mean_absolute_difference_as_percent_of_the_mean_size": 0.0, "mean_absolute_difference_in_changes_between_members_as_percent_of_their_mean_size": null}, "optB88-vdW against rev-vdW-DF2": {"on_each_member's_sign": {"agree": 3, "disagree": 0}, "on_each_pair's_order": {"agree": 0, "disagree": 0, "too_close_to_tell": 3}, "mean_difference": 0.0, "mean_absolute_difference_as_percent_of_the_mean_size": 0.0, "mean_absolute_difference_in_changes_between_members_as_percent_of_their_mean_size": null}, "RPBE against rev-vdW-DF2": {"on_each_member's_sign": {"agree": 3, "disagree": 0}, "on_each_pair's_order": {"agree": 0, "disagree": 0, "too_close_to_tell": 3}, "mean_difference": 0.0, "mean_absolute_difference_as_percent_of_the_mean_size": 0.0, "mean_absolute_difference_in_changes_between_members_as_percent_of_their_mean_size": null}}}, {"quantity": "the lowest temperature at which the precursor by itself goes on depositing if its carbon can also become graphite with no barrier, in K", "methods_and_checks": ["Our own mean-field simulations of thermal ALD on one face of the film, every 25 °C from 50 to 650 °C, with rate constants from plane-wave DFT: rev-vdW-DF2's structures and vibrations, and each functional's single points. Doses are 10 Pa of the precursor for 2 s and 100 Pa of each co-reactant for 10 s. optB88-vdW is close kin to rev-vdW-DF2, and RPBE has no dispersion, which can give a molecule a false barrier to landing. The model has only the film's own surface and buries free carbon only where a quantity says so, so it can miss the decomposition that ends a real window. It assumes that by-products never return, so that an uphill cycle can run, that a dose of Si or B limits itself, and that just one layer of a compound film can react in a cycle, and mixes freely. It also assumes that H and a co-reactant's own species don't crowd the precursor's, though in DFT's layers they do. Many windows rest on that, so a note gives rev-vdW-DF2's value with shared crowding where it differs. Each cycle has its own list of steps, whose choice can change a carbon-bearing precursor's growth hundreds of times, and decide whether there is any. A full layer can jam, since a step's products need their whole size in it, which can give a false lack of growth. Growth can be very sensitive to those sizes: making one residue 7% smaller cut one cycle's a hundredfold, and giving fragments that differ only in H their own sizes, in place of one, moved some onsets by over 200 K, in several functionals alike. Growth counts as the film's where it's near its composition, the precursor doesn't go on depositing with its residues, and no one foreign solid stays favoured, with over one atom a nm² of its foreign elements on the face, through all the doses (in unlimited growth, the precursor's) of the last cycle, or of most of the last ones where they swing. One usually is after some dose, so a real film may be impure. Growth doesn't count as self-limited where a longer dose of the precursor, or of a co-reactant with Al or Zn, was found to raise the deposit steeply, to several layers. All four functionals put every checked deposition from a halide, a carbonyl or RuO4 too far uphill, by about half of its enthalpy's mean size, so a lack of growth, or etching, may be false even where they agree. This model missed our pass mark against published processes (70% of each outcome right, and temperatures within 50 K, better than guessing their median and 75% in order). So did an earlier version, whose cases guided its changes. It ran at its own doses, on flat faces, and is fitted to no case, but wasn't built blind to any. Growth counted, self-limited or not, at any temperature that the paper tried, unless one foreign solid stayed favoured. The figures are rev-vdW-DF2's. Its new cases are too few for a pass. Of 6 processes that grew the metal, it grew it in 3, but all of those are just old cases with one more dose. In 6 that grew an oxide or a nitride, it grew no metal, but nothing else either. For 7 precursors, its temperatures of decomposition were a mean 219 K from the published ones (42% of the absolute temperature; +162 K with its sign), or 120 K (23%; +40 K) if their carbon can become graphite, against 85 K for guessing their median. Many of the published ones are only upper bounds, and one is disputed. On the old cases, which are no test of the changes, it grew the metal in 19 of the 24 that did (RPBE in 4, and rev-vdW-DF2 in 2 if every adsorbate crowds every other), and wrongly in 3 of the 11 that didn't. It was off by 78 K (16%; +58 K) in 18 lowest reported temperatures of growth, against 47 K for guessing, and by 267 K (50%; +255 K) in 8 of decomposition, or 126 K (24%; +37 K) with graphite, against 86 K. Temperatures outside 50 to 650 °C count as those ends, and without graphite 9 of the 15 precursors didn't decompose below 650 °C. Most of the processes that grew the metal burn the ligands of Ru, Rh or Ir, and none confirms the model's growth from a chloride, or of a silicide or an aluminide. The model also missed our pass mark on published processes for Co, Cu, Ni, Pt, W and four nitrides, with no silicide or aluminide among them. They were listed beforehand, but the model was then changed after runs on closely related cycles, and a few weren't calculated. In rev-vdW-DF2 it grew the metal in 13 of 15 that did (7 if every adsorbate crowds every other, and 4 in RPBE), though two of those were only a Cu precursor's own decomposition. The count stayed at 13 until more of nitrogen's steps were added, which made it 14, but that came after these results had been seen, so the gain is no test. It grew the metal in just 2 of 12 more that had been set aside as poorer tests. It grew a conducting nitride in 2 of 10 that did, and only from 450 °C. Of 28 that gave an oxide, another nitride or nothing, it wrongly grew the conductor in 11 (4 with that crowding), and nothing in 14. With O₂ or O₃ as the only co-reactant, all 12 processes of Co, Cu, Ni and W really gave oxides, but it gave the metal in 7. It was off by a mean 122 K (23% of the absolute temperature; +89 K with its sign) in 11 lowest reported temperatures of growth, most of all on the nitrides, against 79 K for guessing their median. In 11 temperatures of decomposition, many only bounds and none on Cu or Ni, it was off by 264 K (51%; +264 K), or 135 K (26%; +84 K) with graphite, against 66 K. Those figures count as 650 °C the 2 that didn't grow below that, and the 7 that didn't decompose (1 with graphite)."], "members": [{"member": "Mo(110)", "note": "No temperature can be given in r²SCAN+rVV10 and RPBE. The precursor's carbon has no sink in the model's main runs, so any that stays shuts the face, and limits the growth by assumption. A lack of deposition by the precursor alone, or a window's upper end, is therefore no sign that it's stable. In the other limit, if its carbon can also become graphite with no barrier, which may be too easy, the precursor alone first goes on depositing at 625 °C in rev-vdW-DF2. Only bare C atoms and chains become graphite, so any other fragments can jam the face, and delay that by over 100 K.", "rev-vdW-DF2": 898.0, "optB88-vdW": 898.0}, {"member": "Mo(111)", "note": "As the precursor lands, a ligand already lets go of much of its hold on the metal, so its binding includes that, and its first barriers aren't those of the whole molecule. Whether a search finds such a form is partly chance, and can make similar precursors' binding differ by over 2 eV. The precursor's carbon has no sink in the model's main runs, so any that stays shuts the face, and limits the growth by assumption. A lack of deposition by the precursor alone, or a window's upper end, is therefore no sign that it's stable. In the other limit, if its carbon can also become graphite with no barrier, which may be too easy, the precursor alone first goes on depositing at 475 °C in rev-vdW-DF2. Only bare C atoms and chains become graphite, so any other fragments can jam the face, and delay that by over 100 K.", "rev-vdW-DF2": 748.0, "r²SCAN+rVV10": 773.0, "optB88-vdW": 548.0, "RPBE": 623.0}, {"member": "Mo(321)", "note": "In the model all sites are alike, and each fragment and top has the best place that was found, so on this face every site can act as the step's edge, and the terraces have no paths of their own. As the precursor lands, a ligand already lets go of much of its hold on the metal, so its binding includes that, and its first barriers aren't those of the whole molecule. Whether a search finds such a form is partly chance, and can make similar precursors' binding differ by over 2 eV. The precursor's carbon has no sink in the model's main runs, so any that stays shuts the face, and limits the growth by assumption. A lack of deposition by the precursor alone, or a window's upper end, is therefore no sign that it's stable. In the other limit, if its carbon can also become graphite with no barrier, which may be too easy, the precursor alone first goes on depositing at 500 °C in rev-vdW-DF2. Only bare C atoms and chains become graphite, so any other fragments can jam the face, and delay that by over 100 K. Near or below the simulated amounts of C*, DFT's layers rebuild the face or react, so their saturation is unsure, and a real face may go on reacting.", "rev-vdW-DF2": 773.0, "r²SCAN+rVV10": 823.0, "optB88-vdW": 773.0, "RPBE": 698.0}], "agreement": {"margin": 25.0, "all methods but RPBE": {"on_each_member's_sign": {"agree": 3, "disagree": 0}, "on_each_pair's_order": {"agree": 2, "disagree": 0, "too_close_to_tell": 1}}, "all methods": {"on_each_member's_sign": {"agree": 3, "disagree": 0}, "on_each_pair's_order": {"agree": 2, "disagree": 0, "too_close_to_tell": 1}}, "optB88-vdW against rev-vdW-DF2": {"on_each_member's_sign": {"agree": 3, "disagree": 0}, "on_each_pair's_order": {"agree": 2, "disagree": 0, "too_close_to_tell": 1}, "mean_difference": -66.7, "mean_absolute_difference_as_percent_of_the_mean_size": 8.3, "mean_absolute_difference_in_changes_between_members_as_percent_of_their_mean_size": 133.3}, "r²SCAN+rVV10 against rev-vdW-DF2": {"on_each_member's_sign": {"agree": 2, "disagree": 0}, "on_each_pair's_order": {"agree": 0, "disagree": 0, "too_close_to_tell": 1}, "mean_difference": 37.5, "mean_absolute_difference_as_percent_of_the_mean_size": 4.9, "mean_absolute_difference_in_changes_between_members_as_percent_of_their_mean_size": null}, "RPBE against rev-vdW-DF2": {"on_each_member's_sign": {"agree": 2, "disagree": 0}, "on_each_pair's_order": {"agree": 0, "disagree": 0, "too_close_to_tell": 1}, "mean_difference": -100.0, "mean_absolute_difference_as_percent_of_the_mean_size": 13.1, "mean_absolute_difference_in_changes_between_members_as_percent_of_their_mean_size": null}}}, {"quantity": "the width of the film's window of self-limited growth up to 400 °C, in K (25 for each temperature in it)", "methods_and_checks": ["Our own mean-field simulations of thermal ALD on one face of the film, every 25 °C from 50 to 650 °C, with rate constants from plane-wave DFT: rev-vdW-DF2's structures and vibrations, and each functional's single points. Doses are 10 Pa of the precursor for 2 s and 100 Pa of each co-reactant for 10 s. optB88-vdW is close kin to rev-vdW-DF2, and RPBE has no dispersion, which can give a molecule a false barrier to landing. The model has only the film's own surface and buries free carbon only where a quantity says so, so it can miss the decomposition that ends a real window. It assumes that by-products never return, so that an uphill cycle can run, that a dose of Si or B limits itself, and that just one layer of a compound film can react in a cycle, and mixes freely. It also assumes that H and a co-reactant's own species don't crowd the precursor's, though in DFT's layers they do. Many windows rest on that, so a note gives rev-vdW-DF2's value with shared crowding where it differs. Each cycle has its own list of steps, whose choice can change a carbon-bearing precursor's growth hundreds of times, and decide whether there is any. A full layer can jam, since a step's products need their whole size in it, which can give a false lack of growth. Growth can be very sensitive to those sizes: making one residue 7% smaller cut one cycle's a hundredfold, and giving fragments that differ only in H their own sizes, in place of one, moved some onsets by over 200 K, in several functionals alike. Growth counts as the film's where it's near its composition, the precursor doesn't go on depositing with its residues, and no one foreign solid stays favoured, with over one atom a nm² of its foreign elements on the face, through all the doses (in unlimited growth, the precursor's) of the last cycle, or of most of the last ones where they swing. One usually is after some dose, so a real film may be impure. Growth doesn't count as self-limited where a longer dose of the precursor, or of a co-reactant with Al or Zn, was found to raise the deposit steeply, to several layers. All four functionals put every checked deposition from a halide, a carbonyl or RuO4 too far uphill, by about half of its enthalpy's mean size, so a lack of growth, or etching, may be false even where they agree. This model missed our pass mark against published processes (70% of each outcome right, and temperatures within 50 K, better than guessing their median and 75% in order). So did an earlier version, whose cases guided its changes. It ran at its own doses, on flat faces, and is fitted to no case, but wasn't built blind to any. Growth counted, self-limited or not, at any temperature that the paper tried, unless one foreign solid stayed favoured. The figures are rev-vdW-DF2's. Its new cases are too few for a pass. Of 6 processes that grew the metal, it grew it in 3, but all of those are just old cases with one more dose. In 6 that grew an oxide or a nitride, it grew no metal, but nothing else either. For 7 precursors, its temperatures of decomposition were a mean 219 K from the published ones (42% of the absolute temperature; +162 K with its sign), or 120 K (23%; +40 K) if their carbon can become graphite, against 85 K for guessing their median. Many of the published ones are only upper bounds, and one is disputed. On the old cases, which are no test of the changes, it grew the metal in 19 of the 24 that did (RPBE in 4, and rev-vdW-DF2 in 2 if every adsorbate crowds every other), and wrongly in 3 of the 11 that didn't. It was off by 78 K (16%; +58 K) in 18 lowest reported temperatures of growth, against 47 K for guessing, and by 267 K (50%; +255 K) in 8 of decomposition, or 126 K (24%; +37 K) with graphite, against 86 K. Temperatures outside 50 to 650 °C count as those ends, and without graphite 9 of the 15 precursors didn't decompose below 650 °C. Most of the processes that grew the metal burn the ligands of Ru, Rh or Ir, and none confirms the model's growth from a chloride, or of a silicide or an aluminide. The model also missed our pass mark on published processes for Co, Cu, Ni, Pt, W and four nitrides, with no silicide or aluminide among them. They were listed beforehand, but the model was then changed after runs on closely related cycles, and a few weren't calculated. In rev-vdW-DF2 it grew the metal in 13 of 15 that did (7 if every adsorbate crowds every other, and 4 in RPBE), though two of those were only a Cu precursor's own decomposition. The count stayed at 13 until more of nitrogen's steps were added, which made it 14, but that came after these results had been seen, so the gain is no test. It grew the metal in just 2 of 12 more that had been set aside as poorer tests. It grew a conducting nitride in 2 of 10 that did, and only from 450 °C. Of 28 that gave an oxide, another nitride or nothing, it wrongly grew the conductor in 11 (4 with that crowding), and nothing in 14. With O₂ or O₃ as the only co-reactant, all 12 processes of Co, Cu, Ni and W really gave oxides, but it gave the metal in 7. It was off by a mean 122 K (23% of the absolute temperature; +89 K with its sign) in 11 lowest reported temperatures of growth, most of all on the nitrides, against 79 K for guessing their median. In 11 temperatures of decomposition, many only bounds and none on Cu or Ni, it was off by 264 K (51%; +264 K), or 135 K (26%; +84 K) with graphite, against 66 K. Those figures count as 650 °C the 2 that didn't grow below that, and the 7 that didn't decompose (1 with graphite)."], "members": [{"member": "Mo(110)", "note": "The precursor's carbon has no sink in the model's main runs, so any that stays shuts the face, and limits the growth by assumption. A lack of deposition by the precursor alone, or a window's upper end, is therefore no sign that it's stable. In the other limit, if its carbon can also become graphite with no barrier, which may be too easy, the precursor alone first goes on depositing at 625 °C in rev-vdW-DF2. Only bare C atoms and chains become graphite, so any other fragments can jam the face, and delay that by over 100 K.", "rev-vdW-DF2": 0.0, "r²SCAN+rVV10": 0.0, "optB88-vdW": 0.0, "RPBE": 0.0}, {"member": "Mo(111)", "note": "As the precursor lands, a ligand already lets go of much of its hold on the metal, so its binding includes that, and its first barriers aren't those of the whole molecule. Whether a search finds such a form is partly chance, and can make similar precursors' binding differ by over 2 eV. The precursor's carbon has no sink in the model's main runs, so any that stays shuts the face, and limits the growth by assumption. A lack of deposition by the precursor alone, or a window's upper end, is therefore no sign that it's stable. In the other limit, if its carbon can also become graphite with no barrier, which may be too easy, the precursor alone first goes on depositing at 475 °C in rev-vdW-DF2. Only bare C atoms and chains become graphite, so any other fragments can jam the face, and delay that by over 100 K.", "rev-vdW-DF2": 0.0, "r²SCAN+rVV10": 0.0, "optB88-vdW": 0.0, "RPBE": 0.0}, {"member": "Mo(321)", "note": "In the model all sites are alike, and each fragment and top has the best place that was found, so on this face every site can act as the step's edge, and the terraces have no paths of their own. As the precursor lands, a ligand already lets go of much of its hold on the metal, so its binding includes that, and its first barriers aren't those of the whole molecule. Whether a search finds such a form is partly chance, and can make similar precursors' binding differ by over 2 eV. The precursor's carbon has no sink in the model's main runs, so any that stays shuts the face, and limits the growth by assumption. A lack of deposition by the precursor alone, or a window's upper end, is therefore no sign that it's stable. In the other limit, if its carbon can also become graphite with no barrier, which may be too easy, the precursor alone first goes on depositing at 500 °C in rev-vdW-DF2. Only bare C atoms and chains become graphite, so any other fragments can jam the face, and delay that by over 100 K. Near or below the simulated amounts of C*, DFT's layers rebuild the face or react, so their saturation is unsure, and a real face may go on reacting.", "rev-vdW-DF2": 0.0, "r²SCAN+rVV10": 0.0, "optB88-vdW": 0.0, "RPBE": 0.0}], "agreement": {"margin": 25.0, "all methods but RPBE": {"on_each_member's_sign": {"agree": 0, "disagree": 0, "too_close_to_tell": 3}, "on_each_pair's_order": {"agree": 0, "disagree": 0, "too_close_to_tell": 3}}, "all methods": {"on_each_member's_sign": {"agree": 0, "disagree": 0, "too_close_to_tell": 3}, "on_each_pair's_order": {"agree": 0, "disagree": 0, "too_close_to_tell": 3}}, "r²SCAN+rVV10 against rev-vdW-DF2": {"on_each_member's_sign": {"agree": 0, "disagree": 0, "too_close_to_tell": 3}, "on_each_pair's_order": {"agree": 0, "disagree": 0, "too_close_to_tell": 3}, "mean_difference": 0.0, "mean_absolute_difference_as_percent_of_the_mean_size": null, "mean_absolute_difference_in_changes_between_members_as_percent_of_their_mean_size": null}, "optB88-vdW against rev-vdW-DF2": {"on_each_member's_sign": {"agree": 0, "disagree": 0, "too_close_to_tell": 3}, "on_each_pair's_order": {"agree": 0, "disagree": 0, "too_close_to_tell": 3}, "mean_difference": 0.0, "mean_absolute_difference_as_percent_of_the_mean_size": null, "mean_absolute_difference_in_changes_between_members_as_percent_of_their_mean_size": null}, "RPBE against rev-vdW-DF2": {"on_each_member's_sign": {"agree": 0, "disagree": 0, "too_close_to_tell": 3}, "on_each_pair's_order": {"agree": 0, "disagree": 0, "too_close_to_tell": 3}, "mean_difference": 0.0, "mean_absolute_difference_as_percent_of_the_mean_size": null, "mean_absolute_difference_in_changes_between_members_as_percent_of_their_mean_size": null}}}]}